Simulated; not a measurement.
{"reaction": "MoCp2Cl2 + Si2H6 → Mo(SiH3)Cp2Cl + SiH3Cl", "what": "Silylation in the gas: Cl on Mo changes places with SiH3 on the Si of Si2H6.", "abbreviations": {"Cp": "cyclopentadienyl, C5H5"}, "about": "One reaction of two uncharged molecules in the gas. The first is a precursor for atomic layer or chemical vapour deposition, a fragment of one or the product of its earlier exchanges, and the other a co-reactant, etchant, by-product or radical that it may meet. Such reactions run where doses overlap, and are only analogues of those on a surface. The reaction was listed by rule, so the same pair may react faster in another way, and its molecules may never have been made. Each is taken as a monomer, though some, such as BH3 and many of Al's, dimerise. Formulas show which atoms are joined, and no multiple bonds.", "method": {"program": "PySCF 2.15.1, in Gaussian basis sets with density fitting. Elements beyond Kr have scalar-relativistic core potentials, and lighter ones no relativity.", "search": "The learned potential OrbMol-v2 searched each molecule's shapes, conformers and spins. It sought the path from random guesses with the bonds half made, and by drawing the free molecules together, and followed each saddle down on both sides. Isomers of one complex are taken to interconvert freely.", "structures": "The lowest few forms of each molecule and the lowest path's saddles were relaxed in ωB97X-D3(BJ), in def2-TZVP with def2-SVP on C and H. So were that path's intermediates, and the reactants' complex and the deepest one where the potential binds them by over 34 kJ/mol, in one whole spin. That functional also gave the harmonic vibrations (by finite differences), the dipoles, the Mayer bond orders and the Hirshfeld charges, whose free atoms are spherical, spin-restricted Hartree–Fock ones.", "energies": "Single points on those structures in def2-TZVPD, with no counterpoise correction. ωB97M-V is the main method, and each molecule has the spin that is lowest in it. Open shells are unrestricted, and so is a singlet saddle, pair's complex or molecule with a partly filled d shell, where ωB97X-D3(BJ) finds that lower. Those states were tested for stability only in that functional, from which the others start. The d⁰ molecules of Cr, Ru and Os were tested too, unless a doubt says otherwise, but are taken as open shells only where all four functionals prefer that by 8 kJ/mol or more, since exact exchange favours it. Other singlet molecules are restricted and untested. r²SCAN has no exact exchange, and usually puts barriers too low. Spin–orbit coupling is left out, but for the levels of free O, OH and halogen atoms, which are from separate first-order PBE0 runs in our DFT code.", "thermal_terms": "Ideal gases at 1 bar, of rigid rotors with unscaled harmonic vibrations, each in one conformer. The entropy of modes under about 100 cm⁻¹ is damped by Grimme's formula. All the methods share these terms."}, "known_errors": ["Against measurements on small molecules, ωB97M-V missed three of our five marks. Its reaction enthalpies are off by 7 kJ/mol on average (8%) in 27 cases with no transition metal, which passed, and by 20 (24%) in 14 with one, which missed. Its 16 rates of abstraction are off threefold on average, which passed. Its 12 other rates are off twentyfold, and their changes between like cases by 106%, which missed. The worst are its only two of transition metals: Ti(NMe2)4 with NH3 is ten million times too slow, for no known reason, and Fe(CO)4 with H2, which changes spin, 20,000 times too fast. Its 20 activation energies are off by 7 kJ/mol (42%), which missed. In that order CCSD(T), which lacks that Ti case, is off by 6%, 16%, elevenfold, eightfold and 21%. Four more cases have no calculated rate. Nearly all the rates are of silanes and germanes, and none is of Mo, W, Ru, Rh or Ir, nor of an exchange between centres, a silylation, an addition to an oxo or a transfer of O.", "In 47 random cases with a rate, most of them small, a separate search from other random starts gave one over ten times higher in 1 (2%), by 300,000 times, and over ten times lower in 2.", "DFT refines only the potential's lowest saddle for a stage, unless that fails. "], "molecules": {"MoCp2Cl2": {"spin": "singlet", "reacting_bonds": ["Mo–Cl 2.44 Å, order 0.91"], "charges_e": ["Mo +0.50"], "dipole_D": 7.45, "symmetry_number": 1}, "Si2H6": {"spin": "singlet", "reacting_bonds": ["Si–Si 2.33 Å, order 0.95"], "charges_e": ["Si +0.20"], "dipole_D": 0.0, "symmetry_number": 6}, "Mo(SiH3)Cp2Cl": {"spin": "singlet", "reacting_bonds": ["Mo–Si 2.51 Å, order 0.83"], "charges_e": ["Mo +0.39"], "dipole_D": 5.63, "symmetry_number": 1}, "SiH3Cl": {"spin": "singlet", "reacting_bonds": ["Si–Cl 2.05 Å, order 1.13"], "charges_e": ["Si +0.34"], "dipole_D": 1.34, "symmetry_number": 3}}, "reaction_enthalpy_at_298_K_kJ_mol": {"ωB97M-V": -80.0, "PW6B95-D3(BJ)": -75.6, "PBE0-D3(BJ)": -74.8, "r²SCAN-D4": -63.8, "range": "16.2 kJ/mol, 22% of their mean size", "signs": "agree"}, "of_which_zero_point_kJ_mol": 5.8, "ωB97M-V_reaction_free_energy_at_1_bar_kJ_mol": {"100 °C": -70.8, "200 °C": -68.1, "300 °C": -65.4, "400 °C": -62.6}, "doubts": ["Some of these results are doubtful; see the notes after them."], "notes_on_the_results": {"doubts": ["DFT didn't confirm the potential's lowest saddle for a stage of the singlet path, so the one given is from its next, which was up to 39 kJ/mol higher."]}, "run_times": ["search over shapes, conformers and spins, with the learned potential OrbMol-v2, 3 runs (5 to 23 atoms): 12 to 329 s each on 4 vCPUs (AMD EPYC, Intel Xeon).", "ωB97X-D3(BJ) relaxations and vibrations, and single points in four functionals, in PySCF, 2 runs (23 to 26 atoms): 3,498 to 6,556 s each on 16 vCPUs (Intel Xeon).", "ωB97X-D3(BJ) relaxations and vibrations, and single points in four functionals, in PySCF, 2 runs (5 to 8 atoms): 37 to 60 s each on 4 vCPUs (AMD EPYC).", "search over shapes, conformers and spins, with the learned potential OrbMol-v2 (26 atoms): 151 s on 16 vCPUs (Intel Xeon).", "search for a reaction's path, with the learned potential OrbMol-v2, 2 runs (31 atoms): 2,254 to 2,389 s each on 16 vCPUs (AMD EPYC).", "ωB97X-D3(BJ) saddle search and vibrations, and single points in four functionals, in PySCF (31 atoms): 48,593 s on 16 vCPUs (Intel Xeon)."]}